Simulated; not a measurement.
{"material": "amorphous Al₄₆Si₃₄La₂₀ oxide", "family": "silicate, aluminate and oxynitride glasses", "design": {"Al": 46, "Mg": 0, "Sr": 0, "La": 20, "Y": 0, "Sc": 0, "Ta": 0, "Ti": 0, "nitrogen": 0}, "nominal_atomic_percent": {"Al": 17.23, "Si": 12.73, "La": 7.49, "O": 62.55}, "method": "One small cell of this glass, which a learned potential quenched from the melt. r²SCAN in the DFT code relaxed the atoms without spin, in a cell whose volume the potential had set, and HSE06 was run on the result. A gap lies between a cell's highest filled and lowest empty levels at Γ, so tail and defect states count. The formation energy is from the elements' crystals and O₂ and N₂ molecules, with no correction. The quench is many orders of magnitude faster than any real melt's, and the glass has no hydrogen or pores, so a deposited film may be denser or lighter. This composition may crystallise or unmix when it is really melted.", "check_against_measurements": "None of these values has been checked against measurements.", "atoms_in_the_cell": {"Al": 14, "La": 6, "O": 52, "Si": 11}, "shows_crystalline_order": false, "formation_energy_ev_per_atom": -3.19, "r2scan_gap_ev": 4.459, "hse06_gap_ev": 5.648, "relaxation": {"converged": true, "steps": 8, "energy_change_ev": -0.095, "largest_force_left_ev_per_angstrom": 0.024}, "structure_from_the_learned_potential": {"cubic_cell_side_angstrom": 10.437, "positions_angstrom": {"Al": [[6.613, 0.1, 4.98], [9.049, 8.553, 0.029], [4.175, 9.48, 4.019], [6.597, 9.788, 2.017], [8.931, 9.94, 7.56], [1.123, 0.133, 4.58], [10.096, 7.279, 6.209], [7.716, 1.843, 6.888], [2.994, 5.977, 6.932], [7.567, 3.593, 4.957], [1.616, 9.117, 7.372], [8.59, 4.784, 7.785], [4.526, 4.588, 4.294], [8.934, 8.565, 3.77]], "La": [[2.522, 1.815, 0.426], [0.877, 5.89, 9.314], [2.155, 2.384, 6.813], [4.29, 7.103, 1.501], [6.426, 7.105, 5.884], [5.861, 3.637, 1.123]], "O": [[8.269, 3.578, 6.584], [8.863, 9.763, 1.284], [10.294, 5.478, 1.383], [4.703, 5.092, 2.635], [9.747, 6.042, 7.408], [4.043, 2.246, 2.203], [1.792, 10.38, 6.198], [5.584, 10.37, 9.006], [3.037, 8.077, 3.909], [7.615, 10.358, 6.507], [9.441, 3.827, 9.0], [9.613, 1.579, 2.514], [8.595, 7.646, 5.323], [2.116, 4.649, 7.622], [4.069, 1.603, 7.536], [4.658, 6.01, 7.462], [9.003, 3.682, 3.982], [7.083, 5.6, 8.064], [3.735, 3.018, 4.669], [2.074, 7.41, 7.332], [5.402, 9.03, 5.293], [7.076, 1.079, 1.565], [10.241, 8.849, 7.167], [0.958, 3.492, 2.827], [5.124, 0.729, 4.136], [0.284, 8.459, 10.021], [6.626, 2.162, 8.2], [7.474, 9.647, 3.622], [0.849, 6.776, 5.018], [0.505, 1.831, 4.746], [9.247, 1.626, 10.431], [5.006, 9.147, 2.486], [8.671, 6.854, 0.024], [2.041, 10.087, 0.98], [2.776, 0.461, 3.822], [5.985, 7.822, 8.526], [5.269, 5.689, 10.149], [6.492, 8.778, 0.508], [9.268, 1.287, 7.84], [8.128, 9.288, 9.03], [2.221, 9.745, 8.87], [8.709, 7.268, 2.6], [7.121, 1.889, 5.169], [1.015, 2.149, 8.989], [6.193, 4.739, 4.915], [10.402, 9.431, 4.053], [4.662, 2.247, 9.98], [2.043, 5.965, 2.778], [2.024, 4.378, 0.589], [2.591, 7.556, 0.042], [7.677, 4.916, 1.605], [3.316, 5.773, 5.111]], "Si": [[6.482, 9.114, 9.376], [9.849, 2.257, 9.081], [3.901, 1.701, 3.699], [8.703, 0.942, 1.361], [1.234, 4.808, 1.922], [10.169, 2.675, 3.576], [1.821, 8.996, 10.262], [2.218, 6.74, 4.221], [8.741, 6.098, 1.484], [5.229, 1.507, 8.63], [5.717, 6.176, 8.699]]}}, "structure_relaxed_by_dft": {"cubic_cell_side_angstrom": 10.437, "positions_angstrom": {"Al": [[6.608, 0.103, 4.985], [9.072, 8.546, 0.03], [4.16, 9.492, 4.009], [6.571, 9.819, 2.031], [8.934, 9.937, 7.554], [1.108, 0.137, 4.576], [10.08, 7.285, 6.224], [7.714, 1.845, 6.9], [3.014, 5.992, 6.951], [7.545, 3.59, 4.962], [1.639, 9.125, 7.375], [8.598, 4.785, 7.788], [4.512, 4.58, 4.272], [8.927, 8.574, 3.766]], "La": [[2.491, 1.751, 0.434], [0.907, 5.879, 9.332], [2.187, 2.383, 6.805], [4.263, 7.124, 1.478], [6.395, 7.109, 5.831], [5.853, 3.645, 1.071]], "O": [[8.272, 3.582, 6.577], [8.942, 9.747, 1.292], [10.279, 5.498, 1.425], [4.708, 5.096, 2.621], [9.757, 6.045, 7.424], [4.061, 2.242, 2.18], [1.813, 10.364, 6.173], [5.575, 10.363, 9.008], [3.05, 8.07, 3.912], [7.604, 10.361, 6.52], [9.437, 3.817, 8.997], [9.635, 1.565, 2.515], [8.578, 7.662, 5.341], [2.157, 4.657, 7.639], [4.106, 1.564, 7.466], [4.682, 6.046, 7.463], [8.97, 3.666, 3.968], [7.083, 5.582, 8.065], [3.732, 3.006, 4.655], [2.099, 7.419, 7.367], [5.386, 9.047, 5.291], [7.117, 1.07, 1.54], [10.257, 8.858, 7.158], [0.942, 3.5, 2.853], [5.134, 0.73, 4.099], [0.291, 8.411, 9.985], [6.623, 2.163, 8.215], [7.467, 9.658, 3.617], [0.853, 6.79, 5.043], [0.479, 1.831, 4.761], [9.285, 1.61, 10.427], [4.982, 9.155, 2.474], [8.656, 6.861, 0.059], [2.012, 10.038, 1.0], [2.772, 0.475, 3.806], [6.005, 7.831, 8.563], [5.281, 5.704, 10.151], [6.509, 8.799, 0.533], [9.271, 1.292, 7.831], [8.139, 9.307, 9.047], [2.185, 9.791, 8.883], [8.651, 7.24, 2.647], [7.105, 1.887, 5.19], [1.034, 2.162, 8.973], [6.177, 4.737, 4.902], [10.395, 9.431, 4.052], [4.619, 2.219, 9.95], [2.041, 5.96, 2.805], [2.007, 4.401, 0.617], [2.597, 7.554, 10.419], [7.661, 4.902, 1.579], [3.332, 5.777, 5.126]], "Si": [[6.496, 9.132, 9.397], [9.871, 2.256, 9.073], [3.907, 1.702, 3.675], [8.741, 0.914, 1.35], [1.214, 4.817, 1.949], [10.154, 2.671, 3.583], [1.804, 8.988, 10.246], [2.214, 6.737, 4.238], [8.719, 6.096, 1.506], [5.219, 1.495, 8.618], [5.738, 6.192, 8.703]]}}, "run_times": ["a learned potential's quench at 7 K/ps in LAMMPS, 4 melts to a run, 4 runs (398 to 403 atoms): 2,948 to 3,413 s each on 4 vCPUs (AMD EPYC, Intel Xeon).", "a learned potential's quench of 6 small cells in LAMMPS (80 atoms): 190 s on 4 vCPUs (AMD EPYC).", "r²SCAN relaxation, 6 runs (80 to 83 atoms): 24 to 37 s each on 16 vCPUs (AMD EPYC, Intel Xeon).", "r²SCAN single point, 6 runs (80 to 83 atoms): 6 to 16 s each on 16 vCPUs (AMD EPYC, Intel Xeon).", "HSE06 single point, 6 runs (80 to 83 atoms): 28 to 36 s each on 16 vCPUs (Intel Xeon)."]}